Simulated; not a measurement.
{"formula": "YRh2Pd3", "space_group": "Cmmm", "property": "plasma frequency and Fermi velocity", "method": {"name": "r²SCAN", "program": "The DFT code and BoltzTraP2 26.3.1", "known_error": "In our tests on 28 metals, its plasma frequencies missed the measured ones by 13% in the median and were mostly too high, most of all in the magnets Fe and FeSn, at 1.7 and 2.6 times the measured."}, "notes": ["BoltzTraP2 interpolated the bands from 2184 irreducible k-points. The sums over the Fermi surface are at 300 K, without spin–orbit coupling. The plasma frequency is Drude's, unscreened. All electrons are taken to have one mean free path λ, which isn't calculated. Correlations that make electrons heavier are left out."], "structure": {"cell": {"a": 5.167, "b": 9.105, "c": 4.387}, "sites": [["Y", "2a", 0, 0, 0], ["Pd", "2c", 0.5, 0, 0.5], ["Pd", "4i", 0, 0.3307, 0], ["Rh", "4f", 0.25, 0.25, 0.5]], "relaxed_in": "r²SCAN", "starting_structure": "a guess, made by putting other elements into a known structure and scaling its cell"}, "values": {"plasma_frequency_eV": 5.08, "rms_fermi_velocity_1e5_m_per_s": 4.57, "resistivity_times_mean_free_path_1e-16_ohm_m2": 9.42, "lowest_plasma_frequency_eV": 4.16, "highest_plasma_frequency_eV": 5.58, "resistivity_times_mean_free_path_along_best_axis_1e-16_ohm_m2": 7.36, "resistivity_times_mean_free_path_along_worst_axis_1e-16_ohm_m2": 14.0}, "ground_state": {"method": "r²SCAN", "program": "dft", "energy_above_hull_meV_per_atom": 169, "magnetic_order": "none"}, "notes_on_the_results": {"notes": ["The plasma frequency is 5.58 eV along c, 5.40 along a and 4.16 along b, with a root mean square of 5.08. On their own k-mesh, these sums have 0.81 states per eV and atom at the Fermi level.", "The resistivity times λ is 7.36 × 10⁻¹⁶ Ω m² along c, 8.99 along a and 14.0 along b, with a harmonic mean of 9.42."]}, "run_times": {"this_property": ["r²SCAN single point with band energies (6 atoms, 504 k-points, bands at 138 k-points): 15 s on 4 vCPUs (AMD EPYC).", "r²SCAN single point with band energies, 7 runs (6 atoms, 504 k-points): from 7 s (bands at 345 k-points) to 16 s (bands at 1,092 k-points) on 16 vCPUs (AMD EPYC), summing to 79 s.", "BoltzTraP2, band interpolation and Boltzmann transport, 4 runs (6 atoms, 7 bands): from 7 s (138 irreducible k-points) to 32 s (2,184 irreducible k-points) on 4 vCPUs (AMD EPYC), summing to 60 s.", "Together these used 26 vCPU-minutes."]}}